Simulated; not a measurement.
{"formula": "Ra2VS4", "space_group": "P2_1/m", "property": "magnetic ordering temperature, exchange couplings and magnons", "method": {"name": "r²SCAN linear response, with a classical Monte Carlo", "program": "The DFT code and UppASD 6.0.2"}, "notes": ["These values belong to the calculated collinear order, which may well not be the real one, and another order would have others.", "The spins are turned slightly, with all the electrons free to relax, and the energy is mapped on E = −Σ J e·e over pairs of unit vectors, so a positive J favours parallel spins.", "The model leaves out anisotropy, which can hold a collinear order against a small gain.", "The Curie–Weiss temperature is much rougher than an ordering temperature, and can have the wrong sign where couplings compete.", "A coupling's neighbours are the number of such pairs that an atom of its first site has, on average.", "With the same couplings, quantum spins S would have mean-field and Curie–Weiss temperatures (S + 1)/S times as large as these classical ones.", "The values leave out spin–orbit coupling.", "The remaining notes are on the crystal's structure and ground state.", "Nearly all the compounds of Ra from which the hull is built are copies of like elements' compounds, so a missing competing phase is likelier than usual.", "Without a U, the gap in r²SCAN+rVV10 of a compound with moments on an open d shell can be several times too narrow.", "r²SCAN+rVV10 can choose the wrong magnetic order, or give one to a crystal that really has none."], "caution": "Some of these results are doubtful; see the notes after them.", "structure": {"cell": {"a": 6.748, "b": 6.761, "c": 9.306, "beta": 109.95}, "sites": [["Ra", "2e", 0.1792, 0.25, 0.4099], ["Ra", "2e", 0.2963, 0.25, 0.9681], ["V", "2e", 0.6906, 0.25, 0.7786], ["S", "2e", 0.8464, 0.25, 0.033], ["S", "2e", 0.9138, 0.25, 0.6509], ["S", "4f", 0.524, 0.0027, 0.285]], "relaxed_in": "r²SCAN+rVV10", "starting_structure": "a guess, made by putting other elements into another crystal's structure, with its cell estimated from like compounds, by learned potentials and a fit to DFT's volumes"}, "values": {"neel_temperature_K": null, "mean_field_temperature_K": null, "curie_weiss_temperature_K": 0.56, "model_keeps_the_order": false, "magnon_bandwidth_meV": null, "mean_spins_with_what_they_induce_μB": {"V": 1.0}, "chief_couplings": [{"pair": "V–V", "distance_Å": 5.84, "neighbours": 2, "spins": "half opposed", "J_meV": 0.11}, {"pair": "V–V", "distance_Å": 5.99, "neighbours": 2, "spins": "half opposed", "J_meV": 0.16}, {"pair": "V–V", "distance_Å": 6.5, "neighbours": 2, "spins": "half opposed", "J_meV": 0.98}, {"pair": "V–V", "distance_Å": 6.75, "neighbours": 2, "spins": "opposed", "J_meV": -1.05}, {"pair": "V–V", "distance_Å": 6.75, "neighbours": 2, "spins": "opposed", "J_meV": -0.18}, {"pair": "V–V", "distance_Å": 8.4, "neighbours": 2, "spins": "half opposed", "J_meV": 0.07}]}, "ground_state": {"method": "r²SCAN+rVV10", "program": "dft", "energy_above_hull_meV_per_atom": 0, "magnetic_order": "antiferromagnetic", "kind_of_order_is_decided_in_this_method": null}, "notes_on_the_results": {"notes": ["In this calculation it is an insulator, with a gap of 0.41 eV. That is judged on a k-mesh, between whose points so narrow a gap may close.", "All of one atom's couplings add up to: V +2.48 meV. In such a sum each counts as positive where it favours this order. The model fades them out between 7 and 14 Å, and each sum is of the faded ones, though the chief couplings are given whole. In the model, parallel spins lie 1.2 meV per spin above this order, with the structure held.", "Cooled in UppASD, the model ends in a spiral or canted state, 0.11 meV per spin below this order. That gain is 8.1% of the cooled state's energy. In that state the V–V pairs at 6.50 Å that are opposed in this order have a mean cosine of +0.24, and the V–V pairs at 6.50 Å that are parallel in this order have a mean cosine of +0.24.", "In a classical Monte Carlo (UppASD) the cooled state orders at 3.9 K, against 10 K in mean field. Since that state isn't the collinear order that was calculated, neither of its temperatures is given as a value. Couplings from small turns may not hold so far from the calculated order, so they suggest only that turning some spins would lower it.", "The response is on a k-mesh of 45 points, with a smearing of 0.05 eV.", "The model couldn't be checked against the crystal's own energy with parallel spins.", "The remaining notes are on the crystal's structure and ground state.", "Whether the kind of order is decided isn't given, since it didn't pass our checks."]}, "run_times": {"this_property": ["r²SCAN single point (28 atoms, 18 k-points, spin-polarised, light settings): 29 s on 16 vCPUs (Intel Xeon).", "r²SCAN single point with exchange couplings (28 atoms, 45 k-points, spin-polarised): 7.6 min on 16 vCPUs (Intel Xeon).", "UppASD, classical Heisenberg Monte Carlo temperature scan with the model's ground state (4 spins and 108 couplings per cell, supercells of some thousands of spins): 4.4 min on 2 vCPUs (AMD EPYC).", "Together these used 2.3 vCPU-hours."]}}